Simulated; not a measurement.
{"series": "Selective deposition: Mo(NtBu)₂(NMe₂)₂ [bis(tert-butylimido)bis(dimethylamido)molybdenum] on a layer of each inhibitor on amorphous Si₃N₄ with 4.3 NH₂ and 4.3 NH per nm²", "what_changes": "the inhibitor", "about": "These values are gathered from the members' own records, and the series may have further members that aren't given here. A pair of members is compared in the methods that have both. The methods disagree on it if two put it in opposite orders, each by more than any stated margin, and it's otherwise too close to tell if one is within that margin. Signs are counted likewise. A percentage is null where the mean size is within the margin. Agreement between methods doesn't show that they're right.", "quantities": [{"quantity": "the whole precursor's adsorption energy on the full layer, in eV", "methods_and_checks": ["Plane-wave PAW DFT on slabs in the DFT code. Learned potentials proposed the structures, r²SCAN+rVV10 converged them, and any other method is a single point on those. Energies have no zero-point terms. Each member has the fastest of its searched reactions, by transition-state theory at 250 °C and 10 Pa, so the sort can change along the series. A product can fall back until its by-product leaves, or until a further step uses it up, which is assumed to take a second. An H atom that splits off an arriving molecule on a metal is assumed not to return. The layer is one packing in a small periodic cell, on an ideal slab, and a missing molecule repeats in every cell. A real layer has a range of gaps, and boundaries and dirt, and can spread aside to make room. A co-reactant can also change it, as by hydrolysing a silane's remaining ligands. So these numbers don't say whether a real film grows. No barrier in a layer has been checked against a measurement. Forty cases on layers were searched again, from another seed and with twice the effort. In r²SCAN+rVV10, 76 bound states moved by 0.06 eV on average (5% of the binding), and three were lower by 0.2 to 0.9 eV. 126 reactions' tops moved by 0.15 eV (13% of their mean distance from the gas's level): 12 were lower by 0.2 to 1.3 eV, and 14 higher by 0.2 to 1.0. So the fastest rate at 250 °C moved over a hundredfold on 17 of 75 faces. Both searches share their potentials and their rules for sites, and can miss the same path. These are calculated steps on ideal slabs, and no forecast of whether or where a film grows, even where the methods agree. A rule that we built on such steps called 22 of 50 published cases of selective deposition rightly (44%), where always saying “no selectivity” gets 25."], "members": [{"member": "AcOH [acetic acid]", "r²SCAN+rVV10": -0.95, "rev-vdW-DF2": -0.81, "optB88-vdW": -1.27, "HSE06-D3(BJ)": -0.98, "ωB97M-V": -1.07}, {"member": "Hacac [acetylacetone (enol)]", "r²SCAN+rVV10": -0.86, "rev-vdW-DF2": -0.78, "optB88-vdW": -1.19, "HSE06-D3(BJ)": -0.89, "ωB97M-V": -0.98}, {"member": "butanal", "r²SCAN+rVV10": -1.23, "rev-vdW-DF2": -1.09, "optB88-vdW": -1.61, "HSE06-D3(BJ)": -1.33, "ωB97M-V": -1.4}], "agreement": {"margin": 0.1, "all methods": {"on_each_member's_sign": {"agree": 3, "disagree": 0}, "on_each_pair's_order": {"agree": 2, "disagree": 0, "too_close_to_tell": 1}}, "rev-vdW-DF2 against r²SCAN+rVV10": {"on_each_member's_sign": {"agree": 3, "disagree": 0}, "on_each_pair's_order": {"agree": 2, "disagree": 0, "too_close_to_tell": 1}, "mean_difference": 0.12, "mean_absolute_difference_as_percent_of_the_mean_size": 11.8, "mean_absolute_difference_in_changes_between_members_as_percent_of_their_mean_size": 16.2}, "optB88-vdW against r²SCAN+rVV10": {"on_each_member's_sign": {"agree": 3, "disagree": 0}, "on_each_pair's_order": {"agree": 2, "disagree": 0, "too_close_to_tell": 1}, "mean_difference": -0.343, "mean_absolute_difference_as_percent_of_the_mean_size": 33.9, "mean_absolute_difference_in_changes_between_members_as_percent_of_their_mean_size": 16.2}, "HSE06-D3(BJ) against r²SCAN+rVV10": {"on_each_member's_sign": {"agree": 3, "disagree": 0}, "on_each_pair's_order": {"agree": 2, "disagree": 0, "too_close_to_tell": 1}, "mean_difference": -0.0533, "mean_absolute_difference_as_percent_of_the_mean_size": 5.3, "mean_absolute_difference_in_changes_between_members_as_percent_of_their_mean_size": 18.9}, "ωB97M-V against r²SCAN+rVV10": {"on_each_member's_sign": {"agree": 3, "disagree": 0}, "on_each_pair's_order": {"agree": 2, "disagree": 0, "too_close_to_tell": 1}, "mean_difference": -0.137, "mean_absolute_difference_as_percent_of_the_mean_size": 13.5, "mean_absolute_difference_in_changes_between_members_as_percent_of_their_mean_size": 13.5}}}, {"quantity": "the energy of the fastest reaction's top on the full layer, from the reactants, in eV", "methods_and_checks": ["Plane-wave PAW DFT on slabs in the DFT code. Learned potentials proposed the structures, r²SCAN+rVV10 converged them, and any other method is a single point on those. Energies have no zero-point terms. Each member has the fastest of its searched reactions, by transition-state theory at 250 °C and 10 Pa, so the sort can change along the series. A product can fall back until its by-product leaves, or until a further step uses it up, which is assumed to take a second. An H atom that splits off an arriving molecule on a metal is assumed not to return. The layer is one packing in a small periodic cell, on an ideal slab, and a missing molecule repeats in every cell. A real layer has a range of gaps, and boundaries and dirt, and can spread aside to make room. A co-reactant can also change it, as by hydrolysing a silane's remaining ligands. So these numbers don't say whether a real film grows. No barrier in a layer has been checked against a measurement. Forty cases on layers were searched again, from another seed and with twice the effort. In r²SCAN+rVV10, 76 bound states moved by 0.06 eV on average (5% of the binding), and three were lower by 0.2 to 0.9 eV. 126 reactions' tops moved by 0.15 eV (13% of their mean distance from the gas's level): 12 were lower by 0.2 to 1.3 eV, and 14 higher by 0.2 to 1.0. So the fastest rate at 250 °C moved over a hundredfold on 17 of 75 faces. Both searches share their potentials and their rules for sites, and can miss the same path. These are calculated steps on ideal slabs, and no forecast of whether or where a film grows, even where the methods agree. A rule that we built on such steps called 22 of 50 published cases of selective deposition rightly (44%), where always saying “no selectivity” gets 25."], "members": [{"member": "AcOH [acetic acid]", "note": "N–H* + Mo(NtBu)₂(NMe₂)₂ → N–Mo(NtBu)₂(NMe₂)* + HNMe₂.", "r²SCAN+rVV10": 1.22, "rev-vdW-DF2": 1.54, "optB88-vdW": 0.94, "HSE06-D3(BJ)": 1.43, "ωB97M-V": 0.98}, {"member": "Hacac [acetylacetone (enol)]", "note": "[C₅H₇O₂]* + Mo(NtBu)₂(NMe₂)₂ → NMe₂* + [C₅H₇O₂]Mo(NtBu)₂(NMe₂), where the inhibitor's group is in square brackets. Its top is a constrained structure, and no saddle.", "r²SCAN+rVV10": 4.7, "rev-vdW-DF2": 4.92, "optB88-vdW": 4.48, "HSE06-D3(BJ)": 5.03, "ωB97M-V": 4.5}, {"member": "butanal", "note": "N–H* + Mo(NtBu)₂(NMe₂)₂ → N–Mo(NtBu)₂(NMe₂)* + HNMe₂.", "rev-vdW-DF2": -0.21, "optB88-vdW": -0.67, "HSE06-D3(BJ)": -0.48, "ωB97M-V": -0.37}]}, {"quantity": "the whole precursor's adsorption energy on the layer with one molecule missing, in eV", "methods_and_checks": ["Plane-wave PAW DFT on slabs in the DFT code. Learned potentials proposed the structures, r²SCAN+rVV10 converged them, and any other method is a single point on those. Energies have no zero-point terms. Each member has the fastest of its searched reactions, by transition-state theory at 250 °C and 10 Pa, so the sort can change along the series. A product can fall back until its by-product leaves, or until a further step uses it up, which is assumed to take a second. An H atom that splits off an arriving molecule on a metal is assumed not to return. The layer is one packing in a small periodic cell, on an ideal slab, and a missing molecule repeats in every cell. A real layer has a range of gaps, and boundaries and dirt, and can spread aside to make room. A co-reactant can also change it, as by hydrolysing a silane's remaining ligands. So these numbers don't say whether a real film grows. No barrier in a layer has been checked against a measurement. Forty cases on layers were searched again, from another seed and with twice the effort. In r²SCAN+rVV10, 76 bound states moved by 0.06 eV on average (5% of the binding), and three were lower by 0.2 to 0.9 eV. 126 reactions' tops moved by 0.15 eV (13% of their mean distance from the gas's level): 12 were lower by 0.2 to 1.3 eV, and 14 higher by 0.2 to 1.0. So the fastest rate at 250 °C moved over a hundredfold on 17 of 75 faces. Both searches share their potentials and their rules for sites, and can miss the same path. These are calculated steps on ideal slabs, and no forecast of whether or where a film grows, even where the methods agree. A rule that we built on such steps called 22 of 50 published cases of selective deposition rightly (44%), where always saying “no selectivity” gets 25."], "members": [{"member": "AcOH [acetic acid]", "r²SCAN+rVV10": -0.99, "rev-vdW-DF2": -0.84, "optB88-vdW": -1.27, "HSE06-D3(BJ)": -1.03, "ωB97M-V": -1.11}, {"member": "Hacac [acetylacetone (enol)]", "r²SCAN+rVV10": -0.89, "rev-vdW-DF2": -0.79, "optB88-vdW": -1.22, "HSE06-D3(BJ)": -0.89, "ωB97M-V": -1.0}], "agreement": {"margin": 0.1, "all methods": {"on_each_member's_sign": {"agree": 2, "disagree": 0}, "on_each_pair's_order": {"agree": 0, "disagree": 0, "too_close_to_tell": 1}}, "rev-vdW-DF2 against r²SCAN+rVV10": {"on_each_member's_sign": {"agree": 2, "disagree": 0}, "on_each_pair's_order": {"agree": 0, "disagree": 0, "too_close_to_tell": 1}, "mean_difference": 0.125, "mean_absolute_difference_as_percent_of_the_mean_size": 13.3, "mean_absolute_difference_in_changes_between_members_as_percent_of_their_mean_size": null}, "optB88-vdW against r²SCAN+rVV10": {"on_each_member's_sign": {"agree": 2, "disagree": 0}, "on_each_pair's_order": {"agree": 0, "disagree": 0, "too_close_to_tell": 1}, "mean_difference": -0.305, "mean_absolute_difference_as_percent_of_the_mean_size": 32.4, "mean_absolute_difference_in_changes_between_members_as_percent_of_their_mean_size": null}, "HSE06-D3(BJ) against r²SCAN+rVV10": {"on_each_member's_sign": {"agree": 2, "disagree": 0}, "on_each_pair's_order": {"agree": 0, "disagree": 0, "too_close_to_tell": 1}, "mean_difference": -0.02, "mean_absolute_difference_as_percent_of_the_mean_size": 2.1, "mean_absolute_difference_in_changes_between_members_as_percent_of_their_mean_size": null}, "ωB97M-V against r²SCAN+rVV10": {"on_each_member's_sign": {"agree": 2, "disagree": 0}, "on_each_pair's_order": {"agree": 0, "disagree": 0, "too_close_to_tell": 1}, "mean_difference": -0.115, "mean_absolute_difference_as_percent_of_the_mean_size": 12.2, "mean_absolute_difference_in_changes_between_members_as_percent_of_their_mean_size": null}}}, {"quantity": "the energy of the fastest reaction's top on the layer with one molecule missing, from the reactants, in eV", "methods_and_checks": ["Plane-wave PAW DFT on slabs in the DFT code. Learned potentials proposed the structures, r²SCAN+rVV10 converged them, and any other method is a single point on those. Energies have no zero-point terms. Each member has the fastest of its searched reactions, by transition-state theory at 250 °C and 10 Pa, so the sort can change along the series. A product can fall back until its by-product leaves, or until a further step uses it up, which is assumed to take a second. An H atom that splits off an arriving molecule on a metal is assumed not to return. The layer is one packing in a small periodic cell, on an ideal slab, and a missing molecule repeats in every cell. A real layer has a range of gaps, and boundaries and dirt, and can spread aside to make room. A co-reactant can also change it, as by hydrolysing a silane's remaining ligands. So these numbers don't say whether a real film grows. No barrier in a layer has been checked against a measurement. Forty cases on layers were searched again, from another seed and with twice the effort. In r²SCAN+rVV10, 76 bound states moved by 0.06 eV on average (5% of the binding), and three were lower by 0.2 to 0.9 eV. 126 reactions' tops moved by 0.15 eV (13% of their mean distance from the gas's level): 12 were lower by 0.2 to 1.3 eV, and 14 higher by 0.2 to 1.0. So the fastest rate at 250 °C moved over a hundredfold on 17 of 75 faces. Both searches share their potentials and their rules for sites, and can miss the same path. These are calculated steps on ideal slabs, and no forecast of whether or where a film grows, even where the methods agree. A rule that we built on such steps called 22 of 50 published cases of selective deposition rightly (44%), where always saying “no selectivity” gets 25."], "members": [{"member": "AcOH [acetic acid]", "note": "N–H* + Mo(NtBu)₂(NMe₂)₂ → N–Mo(NtBu)₂(NMe₂)* + HNMe₂.", "r²SCAN+rVV10": 0.53, "rev-vdW-DF2": 0.82, "optB88-vdW": 0.28, "HSE06-D3(BJ)": 0.62, "ωB97M-V": 0.3}, {"member": "Hacac [acetylacetone (enol)]", "note": "N–H* + Mo(NtBu)₂(NMe₂)₂ → N–Mo(NtBu)₂(NMe₂)* + HNMe₂. Its top is a constrained structure, and no saddle.", "r²SCAN+rVV10": 2.36, "rev-vdW-DF2": 2.65, "optB88-vdW": 2.14, "HSE06-D3(BJ)": 2.6, "ωB97M-V": 2.29}], "agreement": {"margin": 0.1, "all methods": {"on_each_member's_sign": {"agree": 2, "disagree": 0}, "on_each_pair's_order": {"agree": 1, "disagree": 0}}, "rev-vdW-DF2 against r²SCAN+rVV10": {"on_each_member's_sign": {"agree": 2, "disagree": 0}, "on_each_pair's_order": {"agree": 1, "disagree": 0}, "mean_difference": 0.29, "mean_absolute_difference_as_percent_of_the_mean_size": 20.1, "mean_absolute_difference_in_changes_between_members_as_percent_of_their_mean_size": 0.0}, "optB88-vdW against r²SCAN+rVV10": {"on_each_member's_sign": {"agree": 2, "disagree": 0}, "on_each_pair's_order": {"agree": 1, "disagree": 0}, "mean_difference": -0.235, "mean_absolute_difference_as_percent_of_the_mean_size": 16.3, "mean_absolute_difference_in_changes_between_members_as_percent_of_their_mean_size": 1.6}, "HSE06-D3(BJ) against r²SCAN+rVV10": {"on_each_member's_sign": {"agree": 2, "disagree": 0}, "on_each_pair's_order": {"agree": 1, "disagree": 0}, "mean_difference": 0.165, "mean_absolute_difference_as_percent_of_the_mean_size": 11.4, "mean_absolute_difference_in_changes_between_members_as_percent_of_their_mean_size": 8.2}, "ωB97M-V against r²SCAN+rVV10": {"on_each_member's_sign": {"agree": 2, "disagree": 0}, "on_each_pair's_order": {"agree": 1, "disagree": 0}, "mean_difference": -0.15, "mean_absolute_difference_as_percent_of_the_mean_size": 10.4, "mean_absolute_difference_in_changes_between_members_as_percent_of_their_mean_size": 8.7}}}]}